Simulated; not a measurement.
{"material": "P-3m1 SrMg₂Bi₂(0001) on R-3m YOF(0001)", "family": "junctions of semiconductors and insulators", "design": {"substrate": "YOF", "film": "SrMg2Bi2", "fit": 1}, "method": "One abrupt interface between two stoichiometric slabs in vacuum, at 0 K, with the film strained to the substrate. Indices are on the axes of each space group's standard setting. Each crystal was relaxed beforehand in r²SCAN+rVV10 in VASP. The learned potential PET-MAD ranked its faces and endings, and with D3 chose the arrangement, and but for magnetic metals and some other magnets set the film's thinning and inner displacements and each slab's far face, which DFT holds as they are. r²SCAN+rVV10 in our DFT code (PAW, 480 eV, dipole correction) relaxed up to 6 Å on each side of the interface, and the same atoms of each slab alone, for up to three pairs of endings. The values are those of the pair with the highest work of separation less the cost of its two cuts, which is the potential's less what the bare slabs gain in DFT. Band edges are those of the unstrained bulk crystals in HSE06, plus any spin–orbit shift, lined up by the atoms' potentials in each slab's middle, and followed to the interface along any field there. The spin–orbit shifts of SrMg₂Bi₂ are HSE06's own, on that build. They're how far the whole zone's edges move, against the mean potential, when the coupling is turned on. The spin–orbit shifts of YOF are from r²SCAN in VASP.", "check_against_measurements": {"summary": "The valence offsets were compared with published measurements on 103 pairs, whatever face was measured, and the conduction offsets on 40, many of them derived from measured gaps. They were 0.91 and 0.93 eV off (root mean square). Half of the valence offsets were within 0.38 eV, but 19 missed by over 1 eV, and the worst by 3.9 eV. Sorted afterwards, those with a face that is said to be made neutral by a partly filled plane, or with a warning of a field, did no better than predicting no change, and those with a gap of over 6 eV were about 1.2 eV off. The work and the dipole are unchecked. About a fifth of the library was added after this comparison: most of its magnets, ordered alloys and semimetals, every crystal of over 24 atoms, and those with Pr, Nd or a noble gas.", "properties": {"valence offset": {"bar": "missed, with a mean error in a change of 0.92 eV, against a bar of 0.35 and 1.76 for predicting no change", "least_change_taken_as_resolved": "0.95 eV"}, "conduction offset": {"bar": "missed, with a mean error in a change of 0.70 eV, against a bar of 0.35 and 1.42 for predicting no change", "least_change_taken_as_resolved": "0.95 eV"}}}, "known_limit": "Our DFT code often warns that a k-mesh, which is shifted off Γ, lacks the crystal's symmetry. For 107 bulk crystals with that warning, the HSE06 gaps were within 0.1 eV of VASP's. Its effect on the slabs is untested.", "warnings": ["Nothing tests how far the two crystals would react in time, or whether this interface could be grown. Other faces, endings or oxygen contents can give very different values."], "caution": "Some of these results are doubtful; see the notes after them.", "substrate": {"formula": "YOF", "space_group": "R-3m", "lattice_lengths_A": [3.786, 3.786, 18.832], "face": "(0001)", "cells_in_the_ending": 1, "outer_planes_before_relaxing": "F, Y at 1.0 Å, O at 1.6 Å", "on_the_relaxed_bare_face": "each element's outermost atom lies at a depth of 0.0 Å for F, 1.1 Å for Y and 1.6 Å for O", "hse06_gap_eV": 6.66, "r2scan_rvv10_gap_without_spin_orbit_coupling_eV": 5.47, "spin_orbit_coupling_included": true, "bare_ionisation_energy_eV": 7.53, "bare_electron_affinity_eV": 0.87}, "film": {"formula": "SrMg2Bi2", "space_group": "P-3m1", "lattice_lengths_A": [4.796, 4.796, 7.939], "face": "(0001)", "cells_in_the_ending": 1, "outer_planes_before_relaxing": "Mg, Bi at 1.0 Å, Sr at 3.0 Å", "on_the_relaxed_bare_face": "each element's outermost atom lies at a depth of 0.0 Å for Mg, 0.5 Å for Bi and 2.6 Å for Sr", "note": "The lattice lengths are the unstrained crystal's, and the bare levels the strained film's.", "hse06_gap_eV": 0.48, "r2scan_rvv10_gap_without_spin_orbit_coupling_eV": 1.14, "spin_orbit_coupling_included": true, "bare_ionisation_energy_eV": 3.78, "bare_electron_affinity_eV": 3.3}, "fit": "4 cells of SrMg₂Bi₂(0001) on 7 of YOF(0001), with [2-1-10] along [41-50], in 86.9 Å² and 186 atoms; the film is strained by +4.4% and +4.4% in the plane and −2.7% along its normal", "values": {"valence_offset_eV": 5.09, "conduction_offset_eV": -1.09, "work_of_separation_J_per_m2": 0.46, "shortest_distance_across_A": 1.99, "interface_dipole_eV": 1.34, "alignment": "straddling (type I), with the lower conduction edge in SrMg₂Bi₂ and the higher valence edge in SrMg₂Bi₂"}, "standard_errors": {}, "definitions": {"valence_offset_eV": "The film's valence edge less the substrate's.", "conduction_offset_eV": "The film's conduction edge less the substrate's.", "work_of_separation_J_per_m2": "The energy to part the interface into two relaxed slabs, with the film still strained.", "shortest_distance_across_A": "The shortest distance between an atom of the substrate and one of the film.", "interface_dipole_eV": "How far joining raises the film's levels against the substrate's, from where a common vacuum level puts them."}, "search": ["the learned potential PET-MAD, with D3's dispersion, relaxed 32 placings, and has a work of separation of 0.65 J/m² for this one", "YOF ends, before relaxing and in one cell of its face, in F, Y at 1.0 Å, O at 1.6 Å", "SrMg₂Bi₂ ends, before relaxing and in one cell of its face, in Mg, Bi at 1.0 Å, Sr at 3.0 Å"], "other_endings": [], "bonding": "shortest distance across 1.99 Å (Mg–F, the film's atom first); contacts within 1.17 times their covalent radii and 0.7 Å of both atoms' shortest: Mg–F 4.6 per nm² at 1.99–2.06 Å, Bi–Y 1.2 per nm² at 3.86 Å", "structure": {"cell_A": [[-1.893, 9.836, 0.0], [-7.572, -6.558, 0.0], [0.0, 0.0, 53.76]], "symbols": "F Y O O Y F F Y O O Y F F Y O O Y F F Y O O Y F F Y O O Y F F Y O O Y F F Y O O Y F F Y O O Y F F Y O O Y F F Y O O Y F F Y O O Y F F Y O O Y F F Y O O Y F F Y O O Y F F Y O O Y F F Y O O Y F F Y O O Y F F Y O O Y F F Y O O Y F F Y O O Y F F Y O O Y F Mg Bi Sr Bi Mg Mg Bi Sr Bi Mg Mg Bi Sr Bi Mg Mg Bi Sr Bi Mg Mg Bi Sr Bi Mg Mg Bi Sr Bi Mg Mg Bi Sr Bi Mg Mg Bi Sr Bi Mg Mg Bi Sr Bi Mg Mg Bi Sr Bi Mg Mg Bi Sr Bi Mg Mg Bi Sr Bi Mg", "substrate_atoms": 126, "positions_from_the_learned_potential_A": [[-3.78, -2.18, 6.63], [-5.68, -1.09, 7.69], [-5.68, -3.28, 8.26], [-5.68, -1.09, 9.95], [-7.57, 0.0, 10.51], [-3.79, -2.19, 11.57], [-3.79, -0.0, 12.93], [-3.79, -2.19, 13.97], [-5.68, -1.09, 14.53], [-3.79, -2.19, 16.25], [-5.68, -1.09, 16.8], [-5.68, -3.28, 17.85], [-5.68, -1.1, 19.25], [-7.57, 0.01, 20.2], [-3.8, -2.17, 20.85], [-3.84, -0.03, 22.75], [-3.76, -2.28, 23.08], [-6.38, -0.66, 24.57], [-5.68, 1.1, 6.63], [-7.57, 2.19, 7.69], [-7.57, 0.0, 8.26], [-7.57, 2.19, 9.95], [-0.0, 0.0, 10.51], [-5.68, 1.09, 11.57], [-5.68, 3.28, 12.93], [-5.68, 1.09, 13.97], [-7.57, 2.19, 14.53], [-5.68, 1.09, 16.25], [-7.57, 2.19, 16.8], [-7.57, 0.0, 17.85], [-7.56, 2.2, 19.26], [-0.03, 0.02, 20.27], [-5.65, 1.09, 20.83], [-5.61, 3.25, 22.53], [-5.76, 1.12, 23.07], [-7.62, 2.17, 24.04], [-1.89, 1.1, 6.63], [-3.79, 2.19, 7.69], [-3.78, 0.0, 8.26], [-3.79, 2.19, 9.95], [-5.68, 3.28, 10.51], [-1.89, 1.09, 11.57], [-1.89, 3.28, 12.93], [-1.89, 1.09, 13.97], [-3.79, 2.19, 14.53], [-1.89, 1.09, 16.25], [-3.79, 2.19, 16.8], [-3.79, 0.0, 17.85], [-3.78, 2.19, 19.25], [-5.65, 3.27, 20.24], [-1.95, 1.06, 20.89], [-1.8, 3.19, 22.62], [-1.93, 1.06, 23.16], [-3.65, 2.45, 24.46], [-3.78, 4.38, 6.63], [-5.68, 5.46, 7.69], [-5.68, 3.28, 8.26], [-5.68, 5.47, 9.95], [-5.68, -3.28, 10.51], [-3.79, 4.37, 11.57], [-3.79, 6.56, 12.93], [-3.79, 4.37, 13.97], [-5.68, 5.46, 14.53], [-3.79, 4.37, 16.25], [-5.68, 5.46, 16.8], [-5.68, 3.28, 17.85], [-5.67, 5.46, 19.27], [-5.69, -3.27, 20.26], [-3.74, 4.36, 20.84], [-3.78, 6.58, 22.49], [-3.75, 4.41, 23.05], [-5.63, 5.42, 24.07], [-7.57, 4.38, 6.63], [-7.57, -4.37, 7.69], [-9.46, 3.28, 8.26], [-7.57, -4.37, 9.95], [-1.89, 3.28, 10.51], [-7.57, 4.37, 11.57], [-5.68, -3.28, 12.93], [-7.57, 4.37, 13.97], [-7.57, -4.37, 14.53], [-7.57, 4.37, 16.25], [-7.57, -4.37, 16.8], [-9.47, 3.28, 17.85], [-7.58, -4.39, 19.27], [-1.88, 3.25, 20.26], [-7.57, 4.37, 20.86], [-5.71, -3.22, 22.59], [-7.5, 4.34, 23.06], [-6.98, -4.6, 24.62], [-7.57, -2.18, 6.63], [-1.89, 5.46, 7.69], [-1.89, 3.28, 8.26], [-1.89, 5.47, 9.95], [-3.79, 6.56, 10.51], [-7.57, -2.19, 11.57], [-7.57, -0.0, 12.93], [-7.57, -2.19, 13.97], [-1.89, 5.46, 14.53], [-7.57, -2.19, 16.25], [-1.89, 5.46, 16.8], [-1.89, 3.28, 17.85], [-1.9, 5.47, 19.25], [-3.78, 6.57, 20.22], [-7.59, -2.19, 20.82], [-7.57, 0.02, 22.42], [-7.59, -2.11, 23.03], [-1.86, 5.49, 23.97], [-1.89, 7.65, 6.63], [-1.89, -1.09, 7.69], [-3.78, 6.56, 8.26], [-1.89, -1.09, 9.95], [-3.79, 0.0, 10.51], [-1.89, 7.65, 11.57], [-1.89, 9.84, 12.93], [-1.89, 7.65, 13.97], [-1.89, -1.09, 14.53], [-1.89, 7.65, 16.25], [-1.89, -1.09, 16.8], [-3.79, 6.56, 17.85], [-1.9, -1.08, 19.25], [-3.8, -0.01, 20.26], [-1.9, 7.69, 20.81], [-0.07, 0.04, 22.6], [-1.87, 7.64, 23.03], [-1.95, -1.39, 24.43], [-2.35, 5.81, 47.13], [-2.34, -1.84, 46.68], [-5.18, 5.26, 44.62], [-2.34, 5.81, 42.64], [-2.34, -1.84, 41.75], [-2.34, 5.81, 39.72], [-2.34, -1.84, 38.82], [-5.18, 5.26, 36.88], [-2.34, 5.81, 34.92], [-2.34, -1.84, 34.03], [-2.34, 5.81, 31.99], [-2.34, -1.84, 31.1], [-5.16, 5.23, 29.05], [-2.32, 5.75, 27.14], [-2.19, -1.78, 26.4], [-1.4, 0.89, 47.13], [-3.29, 3.08, 46.68], [-4.23, 0.34, 44.62], [-1.4, 0.89, 42.64], [-3.29, 3.07, 41.75], [-1.4, 0.89, 39.72], [-3.29, 3.07, 38.82], [-4.24, 0.34, 36.88], [-1.4, 0.89, 34.92], [-3.29, 3.07, 34.03], [-1.4, 0.89, 31.99], [-3.29, 3.07, 31.1], [-4.27, 0.33, 29.12], [-1.48, 0.91, 27.29], [-3.45, 2.9, 26.41], [-6.13, 2.53, 47.13], [-6.13, -5.12, 46.68], [-8.96, 1.98, 44.62], [-6.13, 2.53, 42.64], [-6.13, -5.12, 41.75], [-6.13, 2.53, 39.72], [-6.13, -5.12, 38.82], [-8.97, 1.98, 36.88], [-6.13, 2.53, 34.92], [-6.13, -5.12, 34.03], [-6.13, 2.53, 31.99], [-6.13, -5.12, 31.1], [-8.99, 1.96, 29.08], [-6.24, 2.55, 27.19], [-6.34, -4.94, 26.47], [-5.19, -2.39, 47.13], [-7.08, -0.2, 46.68], [-8.02, -2.94, 44.62], [-5.18, -2.39, 42.64], [-7.07, -0.2, 41.75], [-5.18, -2.39, 39.72], [-7.08, -0.2, 38.82], [-8.02, -2.94, 36.88], [-5.18, -2.39, 34.92], [-7.07, -0.2, 34.03], [-5.18, -2.39, 31.99], [-7.08, -0.2, 31.1], [-8.02, -2.9, 29.1], [-5.04, -2.4, 27.19], [-6.94, -0.27, 26.44]], "relaxed_positions_A": [[-3.78, -2.18, 6.63], [-5.68, -1.09, 7.69], [-5.68, -3.28, 8.26], [-5.68, -1.09, 9.95], [-7.57, 0.0, 10.51], [-3.79, -2.19, 11.57], [-3.79, 0.0, 12.93], [-3.79, -2.19, 13.97], [-5.68, -1.09, 14.53], [-3.79, -2.19, 16.25], [-5.68, -1.09, 16.8], [-5.68, -3.28, 17.85], [-5.68, -1.1, 19.21], [-7.57, 0.01, 20.21], [-3.79, -2.17, 20.83], [-3.84, -0.03, 22.71], [-3.76, -2.27, 23.11], [-6.4, -0.64, 24.52], [-5.68, 1.1, 6.63], [-7.57, 2.19, 7.69], [-7.57, 0.0, 8.26], [-7.57, 2.19, 9.95], [-0.0, 0.0, 10.51], [-5.68, 1.09, 11.57], [-5.68, 3.28, 12.93], [-5.68, 1.09, 13.97], [-7.57, 2.19, 14.53], [-5.68, 1.09, 16.25], [-7.57, 2.19, 16.8], [-7.57, 0.0, 17.85], [-7.56, 2.2, 19.22], [-0.04, 0.02, 20.29], [-5.65, 1.09, 20.81], [-5.61, 3.25, 22.49], [-5.75, 1.13, 23.11], [-7.65, 2.17, 23.91], [-1.89, 1.1, 6.63], [-3.79, 2.19, 7.69], [-3.78, 0.0, 8.26], [-3.79, 2.19, 9.95], [-5.68, 3.28, 10.51], [-1.89, 1.09, 11.57], [-1.89, 3.28, 12.93], [-1.89, 1.09, 13.97], [-3.79, 2.19, 14.53], [-1.89, 1.09, 16.25], [-3.79, 2.19, 16.8], [-3.79, 0.0, 17.85], [-3.78, 2.19, 19.21], [-5.65, 3.26, 20.25], [-1.95, 1.06, 20.87], [-1.8, 3.16, 22.59], [-1.92, 1.05, 23.22], [-3.68, 2.42, 24.35], [-3.78, 4.38, 6.63], [-5.68, 5.46, 7.69], [-5.68, 3.28, 8.26], [-5.68, 5.47, 9.95], [-5.68, -3.28, 10.51], [-3.79, 4.37, 11.57], [-3.79, 6.56, 12.93], [-3.79, 4.37, 13.97], [-5.68, 5.46, 14.53], [-3.79, 4.37, 16.25], [-5.68, 5.46, 16.8], [-5.68, 3.28, 17.85], [-5.67, 5.46, 19.23], [-5.68, -3.27, 20.27], [-3.73, 4.36, 20.83], [-3.8, 6.58, 22.45], [-3.75, 4.41, 23.06], [-5.64, 5.41, 23.99], [-7.57, 4.38, 6.63], [-7.57, -4.37, 7.69], [-9.46, 3.28, 8.26], [-7.57, -4.37, 9.95], [-1.89, 3.28, 10.51], [-7.57, 4.37, 11.57], [-5.68, -3.28, 12.93], [-7.57, 4.37, 13.97], [-7.57, -4.37, 14.53], [-7.57, 4.37, 16.25], [-7.57, -4.37, 16.8], [-9.47, 3.28, 17.85], [-7.58, -4.39, 19.23], [-1.88, 3.23, 20.28], [-7.56, 4.37, 20.84], [-5.69, -3.21, 22.54], [-7.51, 4.34, 23.05], [-7.05, -4.5, 24.49], [-7.57, -2.18, 6.63], [-1.89, 5.46, 7.69], [-1.89, 3.28, 8.26], [-1.89, 5.47, 9.95], [-3.79, 6.56, 10.51], [-7.57, -2.19, 11.57], [-7.57, 0.0, 12.93], [-7.57, -2.19, 13.97], [-1.89, 5.46, 14.53], [-7.57, -2.19, 16.25], [-1.89, 5.46, 16.8], [-1.89, 3.28, 17.85], [-1.89, 5.47, 19.2], [-3.78, 6.57, 20.23], [-7.59, -2.2, 20.8], [-7.55, 0.01, 22.39], [-7.58, -2.14, 23.06], [-1.86, 5.48, 23.81], [-1.89, 7.65, 6.63], [-1.89, -1.09, 7.69], [-3.78, 6.56, 8.26], [-1.89, -1.09, 9.95], [-3.79, 0.0, 10.51], [-1.89, 7.65, 11.57], [-1.89, 9.84, 12.93], [-1.89, 7.65, 13.97], [-1.89, -1.09, 14.53], [-1.89, 7.65, 16.25], [-1.89, -1.09, 16.8], [-3.79, 6.56, 17.85], [-1.9, -1.09, 19.21], [-3.8, -0.01, 20.3], [-1.9, 7.68, 20.8], [-0.08, 0.04, 22.56], [-1.87, 7.64, 23.03], [-1.91, -1.37, 24.33], [-2.37, 5.82, 47.01], [-2.37, -1.83, 46.55], [-5.2, 5.27, 44.5], [-2.37, 5.82, 42.52], [-2.37, -1.83, 41.63], [-2.37, 5.82, 39.6], [-2.37, -1.83, 38.7], [-5.21, 5.27, 36.76], [-2.37, 5.82, 34.8], [-2.37, -1.83, 33.91], [-2.37, 5.82, 31.87], [-2.37, -1.83, 30.98], [-5.19, 5.25, 29.01], [-2.34, 5.74, 26.96], [-2.17, -1.78, 26.32], [-1.43, 0.91, 47.01], [-3.32, 3.09, 46.55], [-4.26, 0.36, 44.5], [-1.42, 0.9, 42.52], [-3.31, 3.09, 41.63], [-1.42, 0.9, 39.6], [-3.32, 3.09, 38.7], [-4.26, 0.35, 36.76], [-1.42, 0.9, 34.8], [-3.31, 3.09, 33.91], [-1.42, 0.9, 31.87], [-3.32, 3.09, 30.98], [-4.28, 0.36, 29.06], [-1.52, 0.94, 27.07], [-3.48, 2.94, 26.33], [-6.16, 2.54, 47.01], [-6.15, -5.11, 46.55], [-8.99, 2.0, 44.5], [-6.16, 2.54, 42.52], [-6.15, -5.11, 41.63], [-6.16, 2.54, 39.6], [-6.16, -5.11, 38.7], [-9.0, 1.99, 36.76], [-6.16, 2.54, 34.8], [-6.15, -5.11, 33.91], [-6.16, 2.54, 31.87], [-6.16, -5.11, 30.98], [-8.99, 1.99, 29.02], [-6.3, 2.6, 26.94], [-6.38, -4.89, 26.36], [-5.21, -2.37, 47.01], [-7.1, -0.19, 46.55], [-8.04, -2.92, 44.5], [-5.21, -2.38, 42.52], [-7.1, -0.19, 41.63], [-5.21, -2.38, 39.6], [-7.1, -0.19, 38.7], [-8.05, -2.92, 36.76], [-5.21, -2.38, 34.8], [-7.1, -0.19, 33.91], [-5.21, -2.38, 31.87], [-7.1, -0.19, 30.98], [-8.06, -2.89, 29.05], [-5.01, -2.38, 26.97], [-6.97, -0.26, 26.39]], "largest_force_eV_per_A": 0.03}, "notes_on_the_results": {"warnings": ["The comparison with measurements had no search of the whole zone, and took every spin–orbit shift from r²SCAN, so it doesn't test how the edges of SrMg₂Bi₂ are found here."]}, "run_times": ["structure search with the learned potential PET-MAD and D3 (186 atoms): 294 s on 16 vCPUs (AMD EPYC).", "r²SCAN+rVV10 potentials and edges of a bulk crystal in our DFT code, 2 runs (5 to 6 atoms): 5 to 11 s each on 16 vCPUs (AMD EPYC).", "HSE06 band edges of a bulk crystal in our DFT code, 2 runs (5 to 6 atoms): 9 to 10 s each on 16 vCPUs (AMD EPYC).", "r²SCAN+rVV10 relaxation of a slab in our DFT code, 3 runs (60 to 186 atoms): 59 to 434 s each on 16 vCPUs (AMD EPYC, Intel Xeon).", "r²SCAN+rVV10 single point of a slab in our DFT code (186 atoms): 288 s on 60 vCPUs (Intel Xeon).", "r²SCAN+rVV10 single point of a slab in our DFT code, 2 runs (60 to 126 atoms): 94 to 117 s each on 16 vCPUs (AMD EPYC, Intel Xeon).", "HSE06 band edges of YOF, at listed points and over the zone, in our DFT code (6 atoms): 13 s on 16 vCPUs (AMD EPYC).", "HSE06 band edges of SrMg₂Bi₂, at listed points and over the zone, in our DFT code (5 atoms): 22 s on 16 vCPUs (Intel Xeon).", "HSE06 band edges of SrMg₂Bi₂ over the zone, without and with spin–orbit coupling, each started from r²SCAN, in our DFT code (5 atoms): 219 s on 16 vCPUs (Intel Xeon)."]}